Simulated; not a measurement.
{"reaction": "InCl3 + SiF2 → In(SiClF2)Cl2", "what": "Insertion in the gas: SiF2 inserts into the In–Cl bond.", "about": "One reaction of two uncharged molecules in the gas. The first is a precursor for atomic layer or chemical vapour deposition, a fragment of one or the product of its earlier exchanges, and the other a co-reactant, etchant, by-product or radical that it may meet. Such reactions run where doses overlap, and are only analogues of those on a surface. The reaction was listed by rule, so the same pair may react faster in another way, and its molecules may never have been made. Each is taken as a monomer, though some, such as BH3 and many of Al's, dimerise. Formulas show which atoms are joined, and no multiple bonds.", "method": {"program": "PySCF 2.15.1, in Gaussian basis sets with density fitting. Elements beyond Kr have scalar-relativistic core potentials, and lighter ones no relativity.", "search": "The learned potential OrbMol-v2 searched each molecule's shapes, conformers and spins. It sought the path from random guesses with the bonds half made, and by drawing the free molecules together, and followed each saddle down on both sides. Isomers of one complex are taken to interconvert freely.", "structures": "The lowest few forms of each molecule and the lowest path's saddles were relaxed in ωB97X-D3(BJ), in def2-TZVP with def2-SVP on C and H. So were that path's intermediates, and the reactants' complex and the deepest one where the potential binds them by over 34 kJ/mol, in one whole spin. That functional also gave the harmonic vibrations (by finite differences), the dipoles, the Mayer bond orders and the Hirshfeld charges, whose free atoms are spherical, spin-restricted Hartree–Fock ones.", "energies": "Single points on those structures in def2-TZVPD, with no counterpoise correction. ωB97M-V is the main method, and each molecule has the spin that is lowest in it. Open shells are unrestricted, and so is a singlet saddle, pair's complex or molecule with a partly filled d shell, where ωB97X-D3(BJ) finds that lower. Those states were tested for stability only in that functional, from which the others start. The d⁰ molecules of Cr, Ru and Os were tested too, unless a doubt says otherwise, but are taken as open shells only where all four functionals prefer that by 8 kJ/mol or more, since exact exchange favours it. Other singlet molecules are restricted and untested. r²SCAN has no exact exchange, and usually puts barriers too low. Spin–orbit coupling is left out, but for the levels of free O, OH and halogen atoms, which are from separate first-order PBE0 runs in our DFT code.", "CCSD(T)": "On restricted Hartree–Fock orbitals with a frozen core, in def2-TZVPP, plus MP2's change on going to def2-QZVPP. It isn't extrapolated to a complete basis. Transition metals' outer s and p shells, and the d shells of Ga to Br and In to I, are correlated in these valence bases with no counterpoise correction, which overbinds their saddles and complexes (by up to 26 kJ/mol, or 39%, in a few tests in MP2).", "thermal_terms": "Ideal gases at 1 bar, of rigid rotors with unscaled harmonic vibrations, each in one conformer. The entropy of modes under about 100 cm⁻¹ is damped by Grimme's formula. All the methods share these terms.", "rates": "Transition-state theory from the free reactants over each saddle, with Eckart's tunnelling. That is in series with their meeting, as hard spheres 5 Å across, and with the products' parting, by detailed balance with such a meeting (or for a single product, with its falling apart at kT/h). They're forward rates, in the limit of high pressure, with any complex in a steady state. An error of 10 kJ/mol changes one eightfold at 300 °C. The shared entropies' error can be tenfold too, and isn't in the spread."}, "known_errors": ["Against measurements on small molecules, ωB97M-V missed three of our five marks. Its reaction enthalpies are off by 7 kJ/mol on average (8%) in 27 cases with no transition metal, which passed, and by 20 (24%) in 14 with one, which missed. Its 16 rates of abstraction are off threefold on average, which passed. Its 12 other rates are off twentyfold, and their changes between like cases by 106%, which missed. The worst are its only two of transition metals: Ti(NMe2)4 with NH3 is ten million times too slow, for no known reason, and Fe(CO)4 with H2, which changes spin, 20,000 times too fast. Its 20 activation energies are off by 7 kJ/mol (42%), which missed. In that order CCSD(T), which lacks that Ti case, is off by 6%, 16%, elevenfold, eightfold and 21%. Four more cases have no calculated rate. Nearly all the rates are of silanes and germanes, and none is of Mo, W, Ru, Rh or Ir, nor of an exchange between centres, a silylation, an addition to an oxo or a transfer of O.", "In 47 random cases with a rate, most of them small, a separate search from other random starts gave one over ten times higher in 1 (2%), by 300,000 times, and over ten times lower in 2.", "DFT refines only the potential's lowest saddle for a stage, unless that fails. "], "molecules": {"InCl3": {"spin": "singlet", "reacting_bonds": ["In–Cl 2.28 Å, order 1.06"], "charges_e": ["In +0.67"], "dipole_D": 0.01, "symmetry_number": 6}, "SiF2": {"spin": "singlet", "dipole_D": 1.09, "symmetry_number": 2}, "In(SiClF2)Cl2": {"spin": "singlet", "reacting_bonds": ["In–Si 2.52 Å, order 0.90", "Si–Cl 2.02 Å, order 1.22"], "charges_e": ["In +0.54", "Si +0.38"], "dipole_D": 1.65, "symmetry_number": 1}}, "the_parted_bond_in_the_product": "In–Cl 3.74 Å, order 0.05", "reaction_enthalpy_at_298_K_kJ_mol": {"ωB97M-V": -145.2, "PW6B95-D3(BJ)": -155.5, "PBE0-D3(BJ)": -170.2, "r²SCAN-D4": -177.1, "CCSD(T)": -153.0, "range": "31.9 kJ/mol, 20% of their mean size", "signs": "agree"}, "of_which_zero_point_kJ_mol": 7.6, "reaction_entropy_at_298_K_J_mol_K": -146.7, "ωB97M-V_reaction_free_energy_at_1_bar_kJ_mol": {"100 °C": -89.7, "200 °C": -74.1, "300 °C": -58.6, "400 °C": -43.1}, "paths": [{"whole_spin": "singlet", "tries": 64, "path": "The lowest found. A lower one may exist.", "stages": [{"no_barrier": "On the potential the free reactants can fall together into the product with no barrier. ωB97X-D3(BJ) single points at 25 places on that approach, from +0 to -187 kJ/mol over those molecules in their lowest spins, show none over 4 kJ/mol, though one between two of them wouldn't show, and that functional and basis tend to bind more than ωB97M-V does."}], "lowest_complexes_found": [{"what": "the reactants' complex", "enthalpy_over_the_free_reactants_at_298_K_kJ_mol": {"ωB97M-V": -51.5, "PW6B95-D3(BJ)": -49.9, "PBE0-D3(BJ)": -51.1, "r²SCAN-D4": -56.6, "range": "6.7 kJ/mol, 13% of their mean size", "signs": "agree"}, "entropy_at_298_K_J_mol_K": -146.6, "parting": ["In–Cl 2.39 Å, order 0.68"], "forming": ["In–Si 3.30 Å, order 0.04", "Si–Cl 2.57 Å, order 0.46"], "other_bonds_between_the_two": ["In–F 2.22 Å, order 0.25"], "charge_on_the_first_reactants_atoms_e": 0.04}]}], "rates": {"no_saddle": "The methods enter only by the reaction's free energy, so their agreement says nothing of the rate's error.", "°C": [100, 200, 300, 400], "log10_rate_constant_cm3_per_molecule_and_s": {"hard spheres": [-9.5, -9.5, -9.4, -9.4]}, "ωB97M-V_log10_chance_per_collision": [0.0, 0.0, 0.0, 0.0], "ωB97M-V_limited_at_300_°C_by": "the reactants' meeting, so this is only a ceiling, and the need to line up can make the real rate far lower"}, "doubts": ["A single product has to lose its energy in collisions, so at a reactor's low pressure the rate can be far lower, or the product may fall apart in another way."], "run_times": ["search over shapes, conformers and spins, with the learned potential OrbMol-v2, 3 runs (3 to 7 atoms): 10 to 18 s each on 4 vCPUs (AMD EPYC).", "ωB97X-D3(BJ) relaxations and vibrations, and single points in four functionals, in PySCF, 2 runs (4 to 7 atoms): 74 to 567 s each on 8 vCPUs (AMD EPYC, Intel Xeon).", "ωB97X-D3(BJ) relaxations and vibrations, and single points in four functionals, in PySCF (3 atoms): 40 s on 4 vCPUs (AMD EPYC).", "search for a reaction's path, with the learned potential OrbMol-v2 (7 atoms): 138 s on 16 vCPUs (AMD EPYC).", "ωB97X-D3(BJ) single points along a path, in PySCF (7 atoms): 272 s on 8 vCPUs (Intel Xeon).", "ωB97X-D3(BJ) relaxation of a complex, its vibrations, and single points in four functionals, in PySCF (7 atoms): 511 s on 8 vCPUs (Intel Xeon).", "CCSD(T) in a triple-zeta basis, and MP2 in that and a quadruple-zeta one, in PySCF (4 atoms): 120 s on 8 vCPUs (AMD EPYC).", "CCSD(T) in a triple-zeta basis, and MP2 in that and a quadruple-zeta one, in PySCF (3 atoms): 43 s on 4 vCPUs (AMD EPYC).", "CCSD(T) in a triple-zeta basis, and MP2 in that and a quadruple-zeta one, in PySCF (7 atoms): 597 s on 16 vCPUs (AMD EPYC)."]}